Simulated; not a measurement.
{"formula": "Fr2Na3Br5", "space_group": "C2/m", "property": "effective masses", "method": {"name": "r²SCAN+rVV10 without spin–orbit coupling or phonons, as the bare bands' conductivity masses, averaged over each edge's carriers at 300 K", "program": "The DFT code and BoltzTraP2 26.3.1"}, "notes": ["A carrier's mass is the harmonic mean over directions.", "The distance to the next band is the least at one k-point, among the states within 0.1 eV of the edge.", "Spin–orbit coupling on its heavy atoms can change the masses markedly.", "Coordinates of k are in the reciprocal axes of the conventional cell.", "The remaining notes are on the crystal's structure and ground state.", "Nearly all the compounds of Fr from which the hull is built are copies of like elements' compounds, so a missing competing phase is likelier than usual.", "The gap of a halide in r²SCAN+rVV10 is typically 25 to 35% too narrow, by our tests.", "With spin–orbit coupling a gap in r²SCAN+rVV10 is usually too narrow, so it needn't be nearer the real one than the gap without."], "caution": "Some of these results are doubtful; see the notes after them.", "values": {"electron_mass_mₑ": 0.34, "electron_masses_by_direction_mₑ": {"along b": 0.33, "across that direction": 0.34}, "electron_density_of_states_mass_mₑ": 0.33, "effective_density_of_conduction_states_at_300_K_per_cm3": 4.8e+18, "conduction_bottom_at": "Γ", "distance_to_the_next_conduction_band_eV": 1.42, "hole_mass_mₑ": 3.5, "hole_masses_by_direction_mₑ": {"along c": 1.4, "along b": 11, "normal to the bc plane": 28}, "hole_density_of_states_mass_mₑ": 6.1, "effective_density_of_valence_states_at_300_K_per_cm3": 3.8e+20, "valence_top_at": "zone-boundary point k = (1, 0, 0)", "distance_to_the_next_valence_band_eV": 0.05}, "structure": {"cell": {"a": 16.142, "b": 4.633, "c": 11.408, "beta": 124.78}, "sites": [["Fr", "4i", 0.1761, 0, 0.7722], ["Na", "2a", 0, 0, 0], ["Na", "4i", 0.3835, 0, 0.6198], ["Br", "2d", 0, 0.5, 0.5], ["Br", "4i", 0.1879, 0, 0.3178], ["Br", "4i", 0.4286, 0, 0.0918]], "relaxed_in": "r²SCAN+rVV10", "starting_structure": "a guess, made by putting other elements into another crystal's structure, with its cell estimated from like compounds, by learned potentials and a fit to DFT's volumes"}, "ground_state": {"method": "r²SCAN+rVV10", "program": "dft", "energy_above_hull_meV_per_atom": 46, "magnetic_order": "none"}, "notes_on_the_results": {"notes": ["The valence band comes within 0.02 eV of its top at Γ too."], "on_the_method": {"known_error": "We have no test on bands as narrow as its holes', whose masses depend strongly on the functional, and whose real carriers often hop as small polarons, while in our tests the electrons' masses of 12 semiconductors were 8% off HSE06's."}}, "run_times": {"this_property": ["r²SCAN+rVV10 single point with band energies, 5 runs (10 atoms, 30 k-points): from 17 s (bands at 53 k-points) to 40 s (bands at 320 k-points) on 16 vCPUs (Intel Xeon), summing to 2.2 min.", "r²SCAN+rVV10 single point with band energies (10 atoms, 30 k-points, bands at 26 k-points): 47 s on 4 vCPUs (Intel Xeon).", "BoltzTraP2, band interpolation and Boltzmann transport (10 atoms, 7 bands, 600 irreducible k-points): 28 s on 4 vCPUs (AMD EPYC).", "Together these used 40 vCPU-minutes."]}}